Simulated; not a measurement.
{"material": "Fddd Sc₂S₃(001) on P-3m1 Mg₃Nb₆O₁₁(11-20)", "family": "junctions of semiconductors and insulators", "design": {"substrate": "Mg3Nb6O11", "film": "Sc2S3", "fit": 1}, "method": "One abrupt interface between two stoichiometric slabs in vacuum, at 0 K, with the film strained to the substrate. Indices are on the axes of each space group's standard setting. Each crystal was relaxed beforehand in r²SCAN+rVV10 in VASP. The learned potential PET-MAD ranked its faces and endings, and with D3 chose the arrangement, and but for magnetic metals and some other magnets set the film's thinning and inner displacements and each slab's far face, which DFT holds as they are. r²SCAN+rVV10 in our DFT code (PAW, 480 eV, dipole correction) relaxed up to 6 Å on each side of the interface, and the same atoms of each slab alone, for up to three pairs of endings. The values are those of the pair with the highest work of separation less the cost of its two cuts, which is the potential's less what the bare slabs gain in DFT. Band edges are those of the unstrained bulk crystals in HSE06, plus any spin–orbit shift from r²SCAN in VASP, lined up by the atoms' potentials in each slab's middle, and followed to the interface along any field there.", "check_against_measurements": {"summary": "The valence offsets were compared with published measurements on 103 pairs, whatever face was measured, and the conduction offsets on 40, many of them derived from measured gaps. They were 0.91 and 0.93 eV off (root mean square). Half of the valence offsets were within 0.38 eV, but 19 missed by over 1 eV, and the worst by 3.9 eV. Sorted afterwards, those with a face that is said to be made neutral by a partly filled plane, or with a warning of a field, did no better than predicting no change, and those with a gap of over 6 eV were about 1.2 eV off. The work and the dipole are unchecked. About a fifth of the library was added after this comparison: most of its magnets, ordered alloys and semimetals, every crystal of over 24 atoms, and those with Pr, Nd or a noble gas.", "properties": {"valence offset": {"bar": "missed, with a mean error in a change of 0.92 eV, against a bar of 0.35 and 1.76 for predicting no change", "least_change_taken_as_resolved": "0.95 eV"}, "conduction offset": {"bar": "missed, with a mean error in a change of 0.70 eV, against a bar of 0.35 and 1.42 for predicting no change", "least_change_taken_as_resolved": "0.95 eV"}}}, "known_limit": "Our DFT code often warns that a k-mesh, which is shifted off Γ, lacks the crystal's symmetry. For 107 bulk crystals with that warning, the HSE06 gaps were within 0.1 eV of VASP's. Its effect on the slabs is untested.", "warnings": ["Nothing tests how far the two crystals would react in time, or whether this interface could be grown. Other faces, endings or oxygen contents can give very different values."], "caution": "Some of these results are doubtful; see the notes after them.", "substrate": {"formula": "Mg3Nb6O11", "space_group": "P-3m1", "lattice_lengths_A": [6.031, 6.031, 7.445], "face": "(11-20)", "cells_in_the_ending": 1, "outer_planes_before_relaxing": "Nb₂O₃, Mg₃Nb₂O₅ at 1.5 Å, Nb₄O₆ at 3.0 Å (the cut goes through a plane of Nb₄O₆, and leaves it partly filled, with Nb₂O₃)", "on_the_relaxed_bare_face": "each element's outermost atom lies at a depth of 0.0 Å for O, 0.2 Å for Nb and 1.6 Å for Mg", "hse06_gap_eV": 1.18, "r2scan_rvv10_gap_without_spin_orbit_coupling_eV": 0.48, "spin_orbit_coupling_included": true, "bare_ionisation_energy_eV": 4.08, "bare_electron_affinity_eV": 2.9}, "film": {"formula": "Sc2S3", "space_group": "Fddd", "lattice_lengths_A": [7.385, 10.382, 22.053], "face": "(001)", "cells_in_the_ending": 1, "outer_planes_before_relaxing": "ScS₂, Sc₂S₂ at 1.8 Å", "on_the_relaxed_bare_face": "each element's outermost atom lies at a depth of 0.0 Å for S and 0.3 Å for Sc", "note": "The lattice lengths are the unstrained crystal's, and the bare levels the strained film's.", "hse06_gap_eV": 1.93, "r2scan_rvv10_gap_without_spin_orbit_coupling_eV": 1.31, "spin_orbit_coupling_included": false, "bare_ionisation_energy_eV": 6.05, "bare_electron_affinity_eV": 4.12}, "fit": "2 cells of Sc₂S₃(001) on 1 of Mg₃Nb₆O₁₁(11-20), with [100] along [0001], in 77.8 Å² and 240 atoms; the film is strained by +0.8% and +0.6% in the plane and −0.2% along its normal", "values": {"valence_offset_eV": -1.42, "conduction_offset_eV": -0.67, "work_of_separation_J_per_m2": 1.74, "shortest_distance_across_A": 1.88, "interface_dipole_eV": 0.55, "alignment": "staggered (type II), with the lower conduction edge in Sc₂S₃ and the higher valence edge in Mg₃Nb₆O₁₁"}, "standard_errors": {"valence_offset_eV": 0.2, "conduction_offset_eV": 0.2, "interface_dipole_eV": 0.2}, "definitions": {"valence_offset_eV": "The film's valence edge less the substrate's.", "conduction_offset_eV": "The film's conduction edge less the substrate's.", "work_of_separation_J_per_m2": "The energy to part the interface into two relaxed slabs, with the film still strained.", "shortest_distance_across_A": "The shortest distance between an atom of the substrate and one of the film.", "interface_dipole_eV": "How far joining raises the film's levels against the substrate's, from where a common vacuum level puts them.", "standard_errors": "Rough allowances for tied endings, a field in a slab, charge in r²SCAN's bands or a semimetal's gap on the k-mesh. They aren't statistical, and leave out the method's own error."}, "search": ["the learned potential PET-MAD, with D3's dispersion, relaxed 32 placings of 2 pairs of endings, and has a work of separation of 1.86 J/m² for this one", "Mg₃Nb₆O₁₁ ends, before relaxing and in one cell of its face, in Nb₂O₃, Mg₃Nb₂O₅ at 1.5 Å, Nb₄O₆ at 3.0 Å (the cut goes through a plane of Nb₄O₆, and leaves it partly filled, with Nb₂O₃)", "Sc₂S₃ ends, before relaxing and in one cell of its face, in ScS₂, Sc₂S₂ at 1.8 Å"], "other_endings": ["in the same DFT with Mg₃Nb₆O₁₁ ending in Nb₂O₃, Mg₃Nb₂O₅ at 1.6 Å (the cut goes through a plane of Nb₄O₆, and leaves it partly filled, with Nb₂O₃), which ranks 0.56 J/m² behind: valence offset −1.02 eV, conduction offset −0.27 eV, dipole +1.03 eV and work of separation 0.97 J/m², with a bare ionisation energy of 4.00 eV for Mg₃Nb₆O₁₁ and Sc–O nearest across (its joined cell's furthest atom, of O, moved 0.70 Å; less sure, for a field in a slab, next to no gap in the joined cell, states deep in a bare slab's gap and a rearranged bare slab)"], "bonding": "shortest distance across 1.88 Å (Sc–O, the film's atom first); contacts within 1.17 times their covalent radii and 0.7 Å of both atoms' shortest: Sc–O 5.1 per nm² at 1.88–2.08 Å, S–Nb 7.7 per nm² at 2.47–2.92 Å, S–Mg 1.3 per nm² at 2.66 Å", "structure": {"cell_A": [[7.445, 0.0, 0.0], [0.0, 10.446, 0.0], [0.0, 0.0, 60.48]], "symbols": "O O O Nb Nb Mg Mg Mg Nb Nb O O O O O Nb Nb O O O O O O Nb Nb Mg Mg Mg Nb Nb O O O O O Nb Nb O O O O O O Nb Nb Mg Mg Mg Nb Nb O O O O O Nb Nb O O O O O O Nb Nb Mg Mg Mg Nb Nb O O O O O Nb Nb O O O O O O Nb Nb Mg Mg Mg Nb Nb O O O O O Nb Nb O O O O O O Nb Nb Mg Mg Mg Nb Nb O O O O O Nb Nb O O O O O O Nb Nb Mg Mg Mg Nb Nb O O O O O Nb Nb O O O O O O Nb Nb Mg Mg Mg Nb Nb O O O O O Nb Nb O O O Sc S S Sc S S Sc S S Sc Sc S S Sc S S Sc S S Sc Sc S S Sc S S Sc S S Sc Sc S S Sc S S Sc S S Sc Sc S S Sc S S Sc S S Sc Sc S S Sc S S Sc S S Sc Sc S S Sc S S Sc S S Sc Sc S S Sc S S Sc S S Sc", "substrate_atoms": 160, "positions_from_the_learned_potential_A": [[3.66, 7.54, 7.57], [1.21, 4.41, 7.86], [6.11, 5.95, 7.79], [4.93, 4.42, 7.88], [2.5, 5.98, 7.81], [7.41, 5.22, 9.21], [7.01, 1.83, 9.46], [0.5, 8.55, 9.45], [2.46, 3.58, 9.16], [4.83, 6.92, 9.03], [1.42, 1.8, 9.2], [6.08, 8.61, 9.28], [3.76, 0.02, 9.36], [6.13, 3.49, 9.19], [1.26, 6.82, 9.17], [2.61, 6.02, 10.57], [4.83, 4.43, 10.56], [6.14, 6.02, 10.57], [1.29, 4.39, 10.62], [3.71, 2.62, 10.72], [3.74, 7.82, 10.67], [1.28, 9.65, 10.79], [6.19, 0.79, 10.82], [4.87, 9.63, 10.72], [2.61, 0.81, 10.7], [0.01, 10.43, 12.24], [6.85, 6.94, 12.19], [0.56, 3.47, 12.24], [2.6, 8.85, 12.21], [4.85, 1.6, 12.21], [1.39, 6.97, 12.17], [6.04, 3.48, 12.18], [3.73, 5.24, 12.19], [6.18, 8.81, 12.22], [1.26, 1.63, 12.21], [2.58, 0.81, 13.6], [4.86, 9.64, 13.6], [6.16, 0.82, 13.61], [1.28, 9.63, 13.61], [3.72, 7.83, 13.71], [3.72, 2.61, 13.71], [1.28, 4.41, 13.8], [6.16, 6.04, 13.8], [4.86, 4.42, 13.82], [2.58, 6.03, 13.82], [0.0, 5.22, 15.22], [6.88, 1.74, 15.22], [0.57, 8.71, 15.22], [2.58, 3.61, 15.22], [4.86, 6.84, 15.22], [1.39, 1.74, 15.22], [6.05, 8.71, 15.22], [3.72, 0.0, 15.22], [6.16, 3.59, 15.22], [1.28, 6.85, 15.22], [2.58, 6.03, 16.61], [4.86, 4.42, 16.61], [6.16, 6.04, 16.63], [1.28, 4.41, 16.63], [3.72, 2.61, 16.72], [3.72, 7.83, 16.72], [1.28, 9.63, 16.82], [6.16, 0.82, 16.82], [4.86, 9.64, 16.83], [2.58, 0.81, 16.83], [0.0, 0.0, 18.23], [6.88, 6.96, 18.23], [0.57, 3.48, 18.23], [2.58, 8.83, 18.23], [4.86, 1.61, 18.23], [1.39, 6.96, 18.23], [6.05, 3.48, 18.23], [3.72, 5.22, 18.23], [6.16, 8.82, 18.23], [1.28, 1.63, 18.23], [2.58, 0.81, 19.63], [4.86, 9.64, 19.63], [6.16, 0.82, 19.64], [1.28, 9.63, 19.64], [3.72, 7.83, 19.74], [3.72, 2.61, 19.74], [1.28, 4.41, 19.83], [6.16, 6.04, 19.83], [4.86, 4.42, 19.85], [2.58, 6.03, 19.85], [0.0, 5.22, 21.25], [6.88, 1.74, 21.25], [0.57, 8.71, 21.25], [2.58, 3.61, 21.25], [4.86, 6.84, 21.25], [1.39, 1.74, 21.25], [6.05, 8.71, 21.25], [3.72, 0.0, 21.25], [6.16, 3.59, 21.25], [1.28, 6.85, 21.25], [2.58, 6.03, 22.64], [4.86, 4.42, 22.64], [6.16, 6.04, 22.66], [1.28, 4.41, 22.66], [3.72, 2.61, 22.75], [3.72, 7.83, 22.75], [1.28, 9.63, 22.85], [6.16, 0.82, 22.85], [4.86, 9.64, 22.86], [2.58, 0.81, 22.86], [0.0, 0.0, 24.26], [6.88, 6.96, 24.26], [0.57, 3.48, 24.26], [2.58, 8.83, 24.26], [4.86, 1.61, 24.26], [1.39, 6.96, 24.26], [6.05, 3.48, 24.26], [3.72, 5.22, 24.26], [6.16, 8.82, 24.26], [1.28, 1.63, 24.26], [2.58, 0.81, 25.66], [4.86, 9.64, 25.66], [6.16, 0.82, 25.67], [1.28, 9.63, 25.67], [3.72, 7.83, 25.77], [3.72, 2.61, 25.77], [1.28, 4.41, 25.86], [6.16, 6.04, 25.86], [4.86, 4.42, 25.88], [2.58, 6.03, 25.88], [7.44, 5.23, 27.28], [6.85, 1.76, 27.29], [0.56, 8.66, 27.25], [2.58, 3.63, 27.3], [4.86, 6.82, 27.3], [1.38, 1.76, 27.21], [6.03, 8.69, 27.27], [3.7, 10.44, 27.25], [6.16, 3.61, 27.26], [1.28, 6.84, 27.24], [2.58, 6.04, 28.76], [4.86, 4.4, 28.76], [6.17, 6.03, 28.73], [1.26, 4.44, 28.68], [3.74, 2.61, 28.77], [3.66, 7.84, 28.78], [1.31, 9.63, 28.8], [6.02, 0.78, 28.81], [4.77, 9.6, 28.86], [2.55, 0.84, 28.83], [7.37, 10.39, 30.02], [6.95, 7.01, 30.29], [0.48, 3.45, 30.26], [2.52, 8.89, 30.37], [4.84, 1.56, 30.36], [1.4, 7.12, 30.12], [5.99, 3.33, 30.2], [3.78, 5.29, 30.24], [6.07, 8.74, 30.16], [1.07, 1.6, 29.96], [2.27, 1.29, 31.57], [4.92, 9.37, 31.7], [6.15, 0.55, 31.54], [1.23, 9.93, 31.55], [2.1, 3.48, 31.33], [5.49, 7.55, 52.65], [5.5, 9.98, 52.91], [5.47, 5.12, 52.91], [3.62, 10.16, 51.18], [3.64, 7.53, 51.05], [7.33, 7.56, 51.05], [7.35, 10.16, 51.14], [5.54, 5.0, 49.32], [5.43, 10.1, 49.32], [5.49, 7.55, 49.2], [3.63, 10.16, 47.45], [7.28, 7.5, 47.39], [3.69, 7.6, 47.39], [1.76, 7.55, 45.67], [5.42, 10.16, 45.61], [5.56, 4.94, 45.61], [5.49, 7.55, 45.55], [3.56, 7.6, 43.83], [7.42, 7.5, 43.83], [3.63, 10.16, 43.77], [1.77, 7.55, 41.95], [5.55, 4.89, 41.89], [5.42, 10.21, 41.88], [3.63, 4.94, 40.17], [7.42, 7.55, 40.11], [3.56, 7.55, 40.11], [7.35, 4.94, 40.05], [5.55, 10.21, 38.33], [5.43, 4.89, 38.33], [1.77, 7.55, 38.27], [3.64, 4.98, 36.4], [3.48, 7.51, 36.3], [7.35, 7.59, 36.35], [5.39, 7.53, 34.66], [5.33, 5.03, 34.44], [5.42, 10.16, 34.61], [1.64, 7.46, 34.52], [7.03, 7.66, 32.79], [3.42, 7.62, 32.59], [7.38, 10.28, 33.08], [1.76, 2.33, 52.65], [1.78, 4.76, 52.91], [1.74, 10.34, 52.91], [7.34, 4.94, 51.18], [7.36, 2.31, 51.05], [3.61, 2.34, 51.05], [3.62, 4.94, 51.14], [1.82, 10.22, 49.32], [1.71, 4.88, 49.32], [1.76, 2.33, 49.2], [7.35, 4.94, 47.45], [3.56, 2.28, 47.39], [7.41, 2.37, 47.39], [5.49, 2.33, 45.67], [1.7, 4.94, 45.61], [1.84, 10.16, 45.61], [1.76, 2.32, 45.55], [7.28, 2.38, 43.83], [3.69, 2.28, 43.83], [7.35, 4.94, 43.77], [5.49, 2.33, 41.95], [1.83, 10.12, 41.89], [1.7, 4.99, 41.88], [7.35, 10.16, 40.17], [3.7, 2.32, 40.11], [7.28, 2.33, 40.11], [3.63, 10.16, 40.05], [1.83, 4.98, 38.33], [1.7, 10.12, 38.33], [5.49, 2.33, 38.27], [7.34, 10.13, 36.52], [7.42, 2.27, 36.52], [3.81, 2.43, 36.37], [1.85, 2.33, 34.84], [1.8, 10.16, 34.74], [1.89, 4.91, 34.46], [5.73, 2.54, 34.69], [4.06, 2.33, 32.84], [0.2, 2.35, 33.05], [3.3, 4.69, 32.16]], "relaxed_positions_A": [[3.66, 7.54, 7.57], [1.21, 4.41, 7.86], [6.11, 5.95, 7.79], [4.93, 4.42, 7.88], [2.5, 5.98, 7.81], [7.41, 5.22, 9.21], [7.01, 1.83, 9.46], [0.5, 8.55, 9.45], [2.46, 3.58, 9.16], [4.83, 6.92, 9.03], [1.42, 1.8, 9.2], [6.08, 8.61, 9.28], [3.76, 0.02, 9.36], [6.13, 3.49, 9.19], [1.26, 6.82, 9.17], [2.61, 6.02, 10.57], [4.83, 4.43, 10.56], [6.14, 6.02, 10.57], [1.29, 4.39, 10.62], [3.71, 2.62, 10.72], [3.74, 7.82, 10.67], [1.28, 9.65, 10.79], [6.19, 0.79, 10.82], [4.87, 9.63, 10.72], [2.61, 0.81, 10.7], [0.01, 10.43, 12.24], [6.85, 6.94, 12.19], [0.56, 3.47, 12.24], [2.6, 8.85, 12.21], [4.85, 1.6, 12.21], [1.39, 6.97, 12.17], [6.04, 3.48, 12.18], [3.73, 5.24, 12.19], [6.18, 8.81, 12.22], [1.26, 1.63, 12.21], [2.58, 0.81, 13.6], [4.86, 9.64, 13.6], [6.16, 0.82, 13.61], [1.28, 9.63, 13.61], [3.72, 7.83, 13.71], [3.72, 2.61, 13.71], [1.28, 4.41, 13.8], [6.16, 6.04, 13.8], [4.86, 4.42, 13.82], [2.58, 6.03, 13.82], [0.0, 5.22, 15.22], [6.88, 1.74, 15.22], [0.57, 8.71, 15.22], [2.58, 3.61, 15.22], [4.86, 6.84, 15.22], [1.39, 1.74, 15.22], [6.05, 8.71, 15.22], [3.72, 0.0, 15.22], [6.16, 3.59, 15.22], [1.28, 6.85, 15.22], [2.58, 6.03, 16.61], [4.86, 4.42, 16.61], [6.16, 6.04, 16.63], [1.28, 4.41, 16.63], [3.72, 2.61, 16.72], [3.72, 7.83, 16.72], [1.28, 9.63, 16.82], [6.16, 0.82, 16.82], [4.86, 9.64, 16.83], [2.58, 0.81, 16.83], [0.0, 0.0, 18.23], [6.88, 6.96, 18.23], [0.57, 3.48, 18.23], [2.58, 8.83, 18.23], [4.86, 1.61, 18.23], [1.39, 6.96, 18.23], [6.05, 3.48, 18.23], [3.72, 5.22, 18.23], [6.16, 8.82, 18.23], [1.28, 1.63, 18.23], [2.58, 0.81, 19.63], [4.86, 9.64, 19.63], [6.16, 0.82, 19.64], [1.28, 9.63, 19.64], [3.72, 7.83, 19.74], [3.72, 2.61, 19.74], [1.28, 4.41, 19.83], [6.16, 6.04, 19.83], [4.86, 4.42, 19.85], [2.58, 6.03, 19.85], [0.0, 5.22, 21.25], [6.88, 1.74, 21.25], [0.57, 8.71, 21.25], [2.58, 3.61, 21.25], [4.86, 6.84, 21.25], [1.39, 1.74, 21.25], [6.05, 8.71, 21.25], [3.72, 0.0, 21.25], [6.16, 3.59, 21.25], [1.28, 6.85, 21.25], [2.58, 6.03, 22.64], [4.86, 4.42, 22.64], [6.16, 6.04, 22.66], [1.28, 4.41, 22.66], [3.72, 2.61, 22.75], [3.72, 7.83, 22.75], [1.28, 9.63, 22.85], [6.16, 0.82, 22.85], [4.86, 9.64, 22.86], [2.58, 0.81, 22.86], [0.0, 0.0, 24.26], [6.88, 6.96, 24.26], [0.57, 3.48, 24.26], [2.58, 8.83, 24.26], [4.86, 1.61, 24.26], [1.39, 6.96, 24.26], [6.05, 3.48, 24.26], [3.72, 5.22, 24.26], [6.16, 8.82, 24.26], [1.28, 1.63, 24.26], [2.58, 0.81, 25.66], [4.86, 9.64, 25.66], [6.16, 0.82, 25.67], [1.28, 9.63, 25.67], [3.72, 7.83, 25.77], [3.72, 2.61, 25.77], [1.28, 4.41, 25.86], [6.16, 6.04, 25.86], [4.86, 4.42, 25.88], [2.58, 6.03, 25.88], [7.45, 5.22, 27.28], [6.85, 1.76, 27.28], [0.57, 8.66, 27.24], [2.59, 3.62, 27.29], [4.86, 6.82, 27.29], [1.38, 1.73, 27.25], [6.03, 8.72, 27.29], [3.69, 10.44, 27.27], [6.16, 3.6, 27.27], [1.29, 6.84, 27.26], [2.59, 6.03, 28.74], [4.86, 4.4, 28.74], [6.18, 6.03, 28.72], [1.27, 4.43, 28.68], [3.75, 2.58, 28.76], [3.66, 7.85, 28.78], [1.31, 9.62, 28.82], [6.03, 0.77, 28.83], [4.76, 9.6, 28.86], [2.55, 0.84, 28.84], [7.38, 10.39, 30.02], [6.98, 6.99, 30.24], [0.49, 3.44, 30.24], [2.5, 8.86, 30.37], [4.85, 1.59, 30.36], [1.42, 7.12, 30.15], [5.99, 3.3, 30.21], [3.81, 5.3, 30.26], [6.07, 8.73, 30.16], [1.08, 1.59, 29.99], [2.28, 1.23, 31.59], [4.95, 9.37, 31.67], [6.14, 0.57, 31.56], [1.22, 9.87, 31.55], [2.11, 3.47, 31.35], [5.53, 7.58, 52.67], [5.54, 10.02, 52.93], [5.51, 5.15, 52.93], [3.66, 10.2, 51.21], [3.68, 7.57, 51.07], [7.37, 7.6, 51.07], [7.39, 10.2, 51.17], [5.58, 5.03, 49.35], [5.48, 10.14, 49.35], [5.53, 7.58, 49.23], [3.67, 10.2, 47.47], [7.32, 7.54, 47.41], [3.73, 7.63, 47.41], [1.8, 7.58, 45.69], [5.46, 10.2, 45.63], [5.6, 4.97, 45.63], [5.53, 7.58, 45.57], [3.6, 7.63, 43.85], [7.46, 7.54, 43.85], [3.67, 10.2, 43.79], [1.81, 7.59, 41.97], [5.59, 4.93, 41.91], [5.46, 10.25, 41.91], [3.67, 4.97, 40.19], [7.46, 7.58, 40.13], [3.6, 7.58, 40.13], [7.39, 4.97, 40.07], [5.59, 10.24, 38.35], [5.47, 4.93, 38.35], [1.81, 7.58, 38.29], [3.67, 5.01, 36.41], [3.49, 7.54, 36.33], [7.39, 7.62, 36.38], [5.42, 7.56, 34.68], [5.4, 5.06, 34.53], [5.47, 10.19, 34.7], [1.67, 7.48, 34.51], [7.03, 7.68, 32.8], [3.45, 7.59, 32.61], [7.38, 10.3, 33.06], [1.8, 2.36, 52.67], [1.82, 4.79, 52.93], [1.78, 10.37, 52.93], [7.39, 4.97, 51.21], [7.4, 2.34, 51.07], [3.65, 2.37, 51.07], [3.66, 4.97, 51.17], [1.86, 10.26, 49.35], [1.75, 4.91, 49.35], [1.8, 2.36, 49.23], [7.39, 4.97, 47.47], [3.6, 2.31, 47.41], [7.45, 2.41, 47.41], [5.53, 2.36, 45.69], [1.74, 4.97, 45.63], [1.88, 10.19, 45.63], [1.8, 2.36, 45.57], [7.32, 2.41, 43.85], [3.73, 2.31, 43.85], [7.39, 4.97, 43.79], [5.53, 2.36, 41.97], [1.87, 10.15, 41.91], [1.74, 5.02, 41.91], [7.39, 10.2, 40.19], [3.74, 2.36, 40.13], [7.32, 2.36, 40.13], [3.67, 10.2, 40.07], [1.87, 5.02, 38.35], [1.74, 10.15, 38.35], [5.53, 2.36, 38.29], [7.38, 10.17, 36.51], [7.46, 2.29, 36.54], [3.83, 2.46, 36.43], [1.92, 2.36, 34.8], [1.83, 10.19, 34.72], [1.92, 4.95, 34.49], [5.75, 2.57, 34.71], [4.04, 2.33, 32.93], [0.2, 2.36, 33.08], [3.32, 4.69, 32.13]], "largest_force_eV_per_A": 0.038}, "notes_on_the_results": {"warnings": ["Alone, the slab of Mg₃Nb₆O₁₁ has states deep in its gap, as a face that isn't fully reconstructed does. Its bare levels, the dipole and the work may therefore be far from a real surface's, and so may the line-up where the crystals hardly bond.", "In r²SCAN's narrower gaps the two crystals' bands overlap, so charge that passes between them may make the offsets too small.", "The joined cell has rearranged, moving an atom of O in Mg₃Nb₆O₁₁ by 1.9 Å, and another search could end elsewhere.", "The crystals have begun to react or mix, and the values include that. These atoms have lost at least half of their shortest bonds to their own crystal, and are bonded to the other: 1 O of Mg₃Nb₆O₁₁ (from Nb to Sc)."]}, "run_times": ["structure search with the learned potential PET-MAD and D3 (240 atoms): 643 s on 16 vCPUs (AMD EPYC).", "r²SCAN+rVV10 potentials and edges of a bulk crystal in our DFT code, 2 runs (20 atoms): 6 s each on 16 vCPUs (AMD EPYC).", "HSE06 band edges of a bulk crystal in our DFT code (20 atoms): 12 s on 16 vCPUs (AMD EPYC).", "HSE06 band edges of a bulk crystal in our DFT code (20 atoms): 10 s on 60 vCPUs (AMD EPYC).", "r²SCAN+rVV10 relaxation of a slab in our DFT code, 5 runs (80 to 240 atoms): 54 to 2,042 s each on 16 vCPUs (AMD EPYC, Intel Xeon).", "r²SCAN+rVV10 single point of a slab in our DFT code, 5 runs (80 to 240 atoms): 43 to 406 s each on 16 vCPUs (AMD EPYC, Intel Xeon)."]}